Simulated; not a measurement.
{"material": "P2₁2₁2₁ Ag₂GeO₃(011) on P4₂/mnm ZnF₂(100)", "family": "junctions of semiconductors and insulators", "design": {"substrate": "ZnF2", "film": "Ag2GeO3", "fit": 1}, "method": "One abrupt interface between two stoichiometric slabs in vacuum, at 0 K, with the film strained to the substrate. Indices are on the axes of each space group's standard setting. Each crystal was relaxed beforehand in r²SCAN+rVV10 in VASP. The learned potential PET-MAD ranked its faces and endings, and with D3 chose the arrangement, and but for magnetic metals and some other magnets set the film's thinning and inner displacements and each slab's far face, which DFT holds as they are. r²SCAN+rVV10 in our DFT code (PAW, 480 eV, dipole correction) relaxed up to 6 Å on each side of the interface, and the same atoms of each slab alone, for up to three pairs of endings. The values are those of the pair with the highest work of separation less the cost of its two cuts, which is the potential's less what the bare slabs gain in DFT. Band edges are those of the unstrained bulk crystals in HSE06, plus any spin–orbit shift from r²SCAN in VASP, lined up by the atoms' potentials in each slab's middle, and followed to the interface along any field there.", "check_against_measurements": {"summary": "The valence offsets were compared with published measurements on 103 pairs, whatever face was measured, and the conduction offsets on 40, many of them derived from measured gaps. They were 0.91 and 0.93 eV off (root mean square). Half of the valence offsets were within 0.38 eV, but 19 missed by over 1 eV, and the worst by 3.9 eV. Sorted afterwards, those with a face that is said to be made neutral by a partly filled plane, or with a warning of a field, did no better than predicting no change, and those with a gap of over 6 eV were about 1.2 eV off. The work and the dipole are unchecked. About a fifth of the library was added after this comparison: most of its magnets, ordered alloys and semimetals, every crystal of over 24 atoms, and those with Pr, Nd or a noble gas.", "properties": {"valence offset": {"bar": "missed, with a mean error in a change of 0.92 eV, against a bar of 0.35 and 1.76 for predicting no change", "least_change_taken_as_resolved": "0.95 eV"}, "conduction offset": {"bar": "missed, with a mean error in a change of 0.70 eV, against a bar of 0.35 and 1.42 for predicting no change", "least_change_taken_as_resolved": "0.95 eV"}}}, "warnings": ["Nothing tests how far the two crystals would react in time, or whether this interface could be grown. Other faces, endings or oxygen contents can give very different values."], "caution": "Some of these results are doubtful; see the notes after them.", "substrate": {"formula": "ZnF2", "space_group": "P4_2/mnm", "lattice_lengths_A": [4.683, 4.683, 3.132], "face": "(100)", "cells_in_the_ending": 1, "outer_planes_before_relaxing": "F, Zn at 0.9 Å, F at 1.8 Å, F at 2.3 Å", "on_the_relaxed_bare_face": "each element's outermost atom lies at a depth of 0.0 Å for F and 1.0 Å for Zn", "hse06_gap_eV": 6.15, "r2scan_rvv10_gap_without_spin_orbit_coupling_eV": 4.2, "spin_orbit_coupling_included": true, "bare_ionisation_energy_eV": 10.46, "bare_electron_affinity_eV": 4.3}, "film": {"formula": "Ag2GeO3", "space_group": "P2_12_12_1", "lattice_lengths_A": [4.652, 6.931, 10.489], "face": "(011)", "cells_in_the_ending": 1, "outer_planes_before_relaxing": "Ag, AgO at 0.6 Å, O₂ at 1.1 Å, Ag at 1.4 Å (the cut goes through a plane of Ag₂, and leaves it partly filled, with Ag)", "on_the_relaxed_bare_face": "each element's outermost atom lies at a depth of 0.0 Å for Ag, 0.1 Å for O and 1.0 Å for Ge", "note": "The lattice lengths are the unstrained crystal's, and the bare levels the strained film's.", "hse06_gap_eV": 1.24, "r2scan_rvv10_gap_without_spin_orbit_coupling_eV": 0.4, "spin_orbit_coupling_included": true, "bare_ionisation_energy_eV": 6.3, "bare_electron_affinity_eV": 5.07}, "fit": "1 cell of Ag₂GeO₃(011) on 4 of ZnF₂(100), with [100] along [010], in 58.7 Å² and 192 atoms; the film is strained by +0.7% and −0.4% in the plane and −0.1% along its normal", "values": {"valence_offset_eV": 2.57, "conduction_offset_eV": -2.34, "work_of_separation_J_per_m2": 0.88, "shortest_distance_across_A": 2.05, "interface_dipole_eV": -1.58, "alignment": "straddling (type I), with the lower conduction edge in Ag₂GeO₃ and the higher valence edge in Ag₂GeO₃"}, "standard_errors": {}, "definitions": {"valence_offset_eV": "The film's valence edge less the substrate's.", "conduction_offset_eV": "The film's conduction edge less the substrate's.", "work_of_separation_J_per_m2": "The energy to part the interface into two relaxed slabs, with the film still strained.", "shortest_distance_across_A": "The shortest distance between an atom of the substrate and one of the film.", "interface_dipole_eV": "How far joining raises the film's levels against the substrate's, from where a common vacuum level puts them."}, "search": ["the learned potential PET-MAD, with D3's dispersion, relaxed 48 placings of 3 pairs of endings, and has a work of separation of 0.86 J/m² for this one", "ZnF₂ ends, before relaxing and in one cell of its face, in F, Zn at 0.9 Å, F at 1.8 Å, F at 2.3 Å", "Ag₂GeO₃ ends, before relaxing and in one cell of its face, in Ag, AgO at 0.6 Å, O₂ at 1.1 Å, Ag at 1.4 Å (the cut goes through a plane of Ag₂, and leaves it partly filled, with Ag)", "Ag₂GeO₃ is chiral, and the search may have laid it in either hand"], "other_endings": ["in the same DFT with Ag₂GeO₃ ending in Ag, Ag at 0.5 Å, O at 1.2 Å, O₂ at 1.6 Å (the cut goes through a plane of Ag₂, and leaves it partly filled, with Ag), which ranks 0.23 J/m² behind: valence offset +3.10 eV, conduction offset −1.82 eV, dipole −1.81 eV and work of separation 0.68 J/m², with a bare ionisation energy of 5.55 eV for Ag₂GeO₃ and O–Zn nearest across (its joined cell's furthest atom, of Ag, moved 1.47 Å; less sure, for a rearranged joined cell, a rearranged bare slab and the start of a reaction or of mixing)", "in the same DFT with Ag₂GeO₃ ending in Ag, Ag at 0.5 Å, O at 1.2 Å, O₂ at 1.6 Å (the cut goes through a plane of Ag₂, and leaves it partly filled, with Ag), which ranks 0.59 J/m² behind: valence offset +4.93 eV, conduction offset +0.01 eV, dipole +0.00 eV and work of separation 0.30 J/m², with a bare ionisation energy of 5.53 eV for Ag₂GeO₃ and Ag–F nearest across (its joined cell's furthest atom, of Ag, moved 0.84 Å)"], "bonding": "shortest distance across 2.05 Å (O–Zn, the film's atom first); contacts within 1.17 times their covalent radii and 0.7 Å of both atoms' shortest: O–Zn 5.1 per nm² at 2.05–2.08 Å, Ag–F 1.7 per nm² at 2.14 Å, Ag–Zn 3.4 per nm² at 2.66–2.77 Å", "structure": {"cell_A": [[0.0, 4.683, 0.0], [-12.528, 0.0, 0.0], [0.0, 0.0, 56.0]], "symbols": "F Zn F F Zn F F Zn F F Zn F F Zn F F Zn F F Zn F F Zn F F Zn F F Zn F F Zn F F Zn F F Zn F F Zn F F Zn F F Zn F F Zn F F Zn F F Zn F F Zn F F Zn F F Zn F F Zn F F Zn F F Zn F F Zn F F Zn F F Zn F F Zn F F Zn F F Zn F F Zn F Ag Ag O O O Ag Ge O Ag O Ge O O Ge O Ag O Ge Ag O O O Ag Ag Ag Ag O O O Ag Ge O Ag O Ge O O Ge O Ag O Ge Ag O O O Ag Ag Ag Ag O O O Ag Ge O Ag O Ge O O Ge O Ag O Ge Ag O O O Ag Ag Ag Ag O O O Ag Ge O Ag O Ge O O Ge O Ag O Ge Ag O O O Ag Ag", "substrate_atoms": 96, "positions_from_the_learned_potential_A": [[-9.4, 1.72, 7.46], [-7.83, 2.31, 8.44], [-9.4, 3.37, 9.31], [-7.83, 0.97, 9.93], [-9.39, 0.01, 10.81], [-7.83, 3.75, 11.72], [-9.4, 1.41, 12.25], [-7.83, 2.34, 13.16], [-9.4, 3.26, 14.08], [-7.83, 0.92, 14.58], [-9.4, 0.0, 15.5], [-7.83, 3.76, 16.42], [-9.4, 1.42, 16.92], [-7.83, 2.34, 17.84], [-9.4, 3.26, 18.76], [-7.83, 0.92, 19.26], [-9.4, 0.0, 20.18], [-7.83, 3.74, 21.12], [-9.39, 1.38, 21.69], [-7.81, 2.38, 22.61], [-9.44, 3.32, 23.41], [-7.67, 1.09, 24.14], [-9.69, 4.34, 25.07], [-7.88, 3.63, 25.49], [-6.27, 1.72, 7.46], [-4.7, 2.31, 8.44], [-6.27, 3.37, 9.31], [-4.7, 0.97, 9.93], [-6.26, 0.01, 10.81], [-4.7, 3.75, 11.72], [-6.26, 1.41, 12.25], [-4.7, 2.34, 13.16], [-6.26, 3.26, 14.08], [-4.7, 0.92, 14.58], [-6.26, 0.0, 15.5], [-4.7, 3.76, 16.42], [-6.26, 1.42, 16.92], [-4.7, 2.34, 17.84], [-6.26, 3.26, 18.76], [-4.7, 0.92, 19.26], [-6.26, 0.0, 20.18], [-4.71, 3.72, 21.04], [-6.29, 1.4, 21.65], [-4.76, 2.35, 22.47], [-6.19, 3.42, 23.43], [-4.71, 1.18, 24.11], [-6.2, 0.01, 25.08], [-4.47, 3.95, 25.76], [-3.14, 1.72, 7.46], [-1.57, 2.31, 8.44], [-3.13, 3.37, 9.31], [-1.56, 0.97, 9.93], [-3.13, 0.01, 10.81], [-1.56, 3.75, 11.72], [-3.13, 1.41, 12.25], [-1.57, 2.34, 13.16], [-3.13, 3.26, 14.08], [-1.57, 0.92, 14.58], [-3.13, 0.0, 15.5], [-1.57, 3.76, 16.42], [-3.13, 1.42, 16.92], [-1.57, 2.34, 17.84], [-3.13, 3.26, 18.76], [-1.57, 0.92, 19.26], [-3.13, 0.0, 20.18], [-1.56, 3.71, 21.02], [-3.13, 1.3, 21.71], [-1.52, 2.36, 22.45], [-3.14, 3.33, 23.19], [-1.6, 1.17, 24.08], [-3.18, 0.01, 24.5], [-1.76, 3.89, 25.64], [-0.0, 1.72, 7.46], [-10.96, 2.31, 8.44], [-0.0, 3.37, 9.31], [-10.96, 0.97, 9.93], [-12.53, 0.01, 10.81], [-10.96, 3.75, 11.72], [-0.0, 1.41, 12.25], [-10.96, 2.34, 13.16], [0.0, 3.26, 14.08], [-10.96, 0.92, 14.58], [0.0, 0.0, 15.5], [-10.96, 3.76, 16.42], [0.0, 1.42, 16.92], [-10.96, 2.34, 17.84], [0.0, 3.26, 18.76], [-10.96, 0.92, 19.26], [0.0, 0.0, 20.18], [-10.97, 3.72, 21.08], [-12.5, 1.34, 21.69], [-10.97, 2.34, 22.56], [-0.04, 3.41, 23.34], [-10.92, 0.98, 24.14], [-0.07, 0.12, 24.97], [-11.34, 3.45, 25.66], [-2.69, 2.92, 48.54], [-7.99, 3.47, 48.4], [-10.74, 3.73, 48.39], [-0.77, 2.25, 48.32], [-4.72, 2.96, 48.36], [-9.73, 0.66, 47.58], [-12.07, 3.12, 47.49], [-6.37, 4.68, 47.09], [-2.32, 0.8, 47.02], [-8.3, 1.98, 46.74], [-5.04, 3.53, 46.78], [-11.33, 2.0, 46.27], [-0.36, 4.29, 46.37], [-6.99, 1.17, 45.92], [-3.77, 4.26, 45.81], [-9.3, 3.45, 45.35], [-5.7, 2.33, 45.6], [-12.17, 0.81, 45.26], [-2.32, 2.85, 44.95], [-7.54, 0.4, 44.48], [-10.91, 0.01, 44.35], [-0.83, 1.51, 44.23], [-4.17, 0.85, 43.9], [-9.49, 1.34, 43.42], [-6.34, 3.7, 43.4], [-11.67, 3.18, 42.93], [-2.64, 3.92, 42.71], [-5.0, 2.35, 42.37], [-8.19, 2.59, 42.26], [-1.06, 0.48, 41.98], [-3.67, 3.15, 41.56], [-10.06, 4.57, 41.34], [-6.53, 1.0, 41.28], [-12.11, 1.85, 41.11], [-8.82, 3.37, 40.85], [-2.75, 1.95, 40.62], [-4.39, 4.32, 40.41], [-10.86, 1.03, 40.21], [-7.59, 4.17, 39.91], [-0.63, 3.35, 39.76], [-9.61, 2.22, 39.74], [-3.47, 0.81, 39.45], [-6.11, 2.82, 39.07], [-11.43, 0.26, 38.77], [-2.14, 4.67, 38.66], [-4.51, 1.62, 38.33], [-7.99, 0.84, 38.1], [-0.77, 1.34, 37.65], [-10.15, 3.7, 37.62], [-2.95, 3.18, 37.15], [-6.44, 3.92, 36.93], [-8.8, 2.35, 36.6], [-12.0, 2.59, 36.49], [-4.87, 0.48, 36.21], [-7.48, 3.15, 35.79], [-1.34, 4.57, 35.56], [-10.34, 1.0, 35.5], [-3.39, 1.85, 35.34], [-0.1, 3.37, 35.08], [-6.56, 1.95, 34.85], [-8.2, 4.32, 34.64], [-2.14, 1.03, 34.43], [-11.4, 4.17, 34.13], [-4.44, 3.35, 33.99], [-0.89, 2.22, 33.97], [-7.28, 0.81, 33.67], [-9.92, 2.82, 33.29], [-2.71, 0.26, 33.0], [-5.94, 4.67, 32.89], [-8.32, 1.62, 32.56], [-11.8, 0.84, 32.32], [-4.57, 1.34, 31.87], [-1.43, 3.7, 31.85], [-6.71, 3.24, 31.32], [-10.09, 3.89, 31.1], [-0.01, 2.37, 30.88], [-3.4, 2.72, 30.78], [-8.64, 0.65, 30.4], [-11.21, 3.13, 30.03], [-5.19, 4.66, 29.62], [-1.52, 1.07, 29.83], [-7.13, 2.0, 29.48], [-3.89, 3.48, 29.31], [-10.45, 1.97, 28.93], [-11.97, 4.3, 28.93], [-5.9, 1.19, 28.5], [-2.51, 4.23, 28.55], [-8.13, 3.65, 28.3], [-4.56, 2.31, 28.15], [-11.16, 0.75, 27.81], [-1.0, 2.87, 27.63], [-6.55, 0.57, 27.05], [-9.69, 0.14, 27.11], [-12.46, 1.17, 26.76], [-2.97, 1.12, 26.91], [-8.5, 1.78, 26.36]], "relaxed_positions_A": [[-9.4, 1.72, 7.46], [-7.83, 2.31, 8.44], [-9.4, 3.37, 9.31], [-7.83, 0.97, 9.93], [-9.39, 0.01, 10.81], [-7.83, 3.75, 11.72], [-9.4, 1.41, 12.25], [-7.83, 2.34, 13.16], [-9.4, 3.26, 14.08], [-7.83, 0.92, 14.58], [-9.4, 0.0, 15.5], [-7.83, 3.76, 16.42], [-9.4, 1.42, 16.92], [-7.83, 2.34, 17.84], [-9.4, 3.26, 18.76], [-7.83, 0.92, 19.26], [-9.4, 0.0, 20.18], [-7.83, 3.73, 21.1], [-9.39, 1.38, 21.68], [-7.81, 2.38, 22.61], [-9.44, 3.34, 23.38], [-7.67, 1.09, 24.12], [-9.67, 4.36, 25.04], [-7.87, 3.61, 25.44], [-6.27, 1.72, 7.46], [-4.7, 2.31, 8.44], [-6.27, 3.37, 9.31], [-4.7, 0.97, 9.93], [-6.26, 0.01, 10.81], [-4.7, 3.75, 11.72], [-6.26, 1.41, 12.25], [-4.7, 2.34, 13.16], [-6.26, 3.26, 14.08], [-4.7, 0.92, 14.58], [-6.26, 0.0, 15.5], [-4.7, 3.76, 16.42], [-6.26, 1.42, 16.92], [-4.7, 2.34, 17.84], [-6.26, 3.26, 18.76], [-4.7, 0.92, 19.26], [-6.26, 0.0, 20.18], [-4.71, 3.71, 21.02], [-6.29, 1.39, 21.63], [-4.76, 2.35, 22.47], [-6.19, 3.43, 23.39], [-4.7, 1.18, 24.1], [-6.2, -0.01, 25.08], [-4.48, 3.9, 25.72], [-3.14, 1.72, 7.46], [-1.57, 2.31, 8.44], [-3.13, 3.37, 9.31], [-1.56, 0.97, 9.93], [-3.13, 0.01, 10.81], [-1.56, 3.75, 11.72], [-3.13, 1.41, 12.25], [-1.57, 2.34, 13.16], [-3.13, 3.26, 14.08], [-1.57, 0.92, 14.58], [-3.13, 0.0, 15.5], [-1.57, 3.76, 16.42], [-3.13, 1.42, 16.92], [-1.57, 2.34, 17.84], [-3.13, 3.26, 18.76], [-1.57, 0.92, 19.26], [-3.13, 0.0, 20.18], [-1.56, 3.7, 20.99], [-3.13, 1.3, 21.7], [-1.52, 2.37, 22.45], [-3.14, 3.36, 23.14], [-1.61, 1.18, 24.07], [-3.18, 0.0, 24.5], [-1.75, 3.89, 25.61], [-0.0, 1.72, 7.46], [-10.96, 2.31, 8.44], [-0.0, 3.37, 9.31], [-10.96, 0.97, 9.93], [-12.53, 0.01, 10.81], [-10.96, 3.75, 11.72], [-0.0, 1.41, 12.25], [-10.96, 2.34, 13.16], [0.0, 3.26, 14.08], [-10.96, 0.92, 14.58], [0.0, 0.0, 15.5], [-10.96, 3.76, 16.42], [0.0, 1.42, 16.92], [-10.96, 2.34, 17.84], [0.0, 3.26, 18.76], [-10.96, 0.92, 19.26], [0.0, 0.0, 20.18], [-10.96, 3.72, 21.06], [-12.51, 1.35, 21.67], [-10.98, 2.34, 22.56], [-0.05, 3.43, 23.31], [-10.92, 0.99, 24.11], [-0.07, 0.13, 24.95], [-11.32, 3.46, 25.6], [-2.67, 2.92, 48.51], [-7.97, 3.47, 48.38], [-10.71, 3.73, 48.36], [-0.75, 2.25, 48.29], [-4.7, 2.96, 48.33], [-9.71, 0.66, 47.55], [-12.04, 3.12, 47.46], [-6.35, 4.68, 47.06], [-2.3, 0.8, 46.99], [-8.28, 1.99, 46.71], [-5.02, 3.53, 46.75], [-11.31, 2.0, 46.24], [-0.34, 4.29, 46.35], [-6.97, 1.17, 45.89], [-3.75, 4.26, 45.78], [-9.28, 3.45, 45.32], [-5.68, 2.34, 45.57], [-12.15, 0.81, 45.24], [-2.3, 2.86, 44.93], [-7.52, 0.4, 44.45], [-10.89, 0.01, 44.32], [-0.81, 1.52, 44.2], [-4.14, 0.85, 43.87], [-9.47, 1.35, 43.39], [-6.32, 3.71, 43.37], [-11.65, 3.18, 42.9], [-2.61, 3.92, 42.68], [-4.97, 2.35, 42.34], [-8.17, 2.59, 42.23], [-1.04, 0.49, 41.95], [-3.65, 3.16, 41.54], [-10.04, 4.57, 41.31], [-6.51, 1.01, 41.25], [-12.09, 1.85, 41.08], [-8.8, 3.38, 40.83], [-2.73, 1.95, 40.59], [-4.37, 4.32, 40.38], [-10.84, 1.03, 40.18], [-7.57, 4.17, 39.88], [-0.61, 3.35, 39.74], [-9.59, 2.22, 39.71], [-3.45, 0.81, 39.42], [-6.09, 2.82, 39.04], [-11.41, 0.27, 38.75], [-2.12, 4.67, 38.63], [-4.49, 1.62, 38.3], [-7.97, 0.84, 38.07], [-0.74, 1.35, 37.62], [-10.13, 3.71, 37.59], [-2.93, 3.18, 37.12], [-6.42, 3.92, 36.91], [-8.78, 2.35, 36.57], [-11.98, 2.59, 36.46], [-4.84, 0.49, 36.18], [-7.46, 3.16, 35.76], [-1.32, 4.57, 35.54], [-10.31, 1.01, 35.47], [-3.37, 1.85, 35.31], [-0.08, 3.38, 35.05], [-6.54, 1.95, 34.82], [-8.18, 4.32, 34.61], [-2.12, 1.03, 34.41], [-11.38, 4.17, 34.11], [-4.42, 3.35, 33.96], [-0.87, 2.22, 33.94], [-7.25, 0.81, 33.64], [-9.9, 2.82, 33.27], [-2.69, 0.27, 32.97], [-5.92, 4.67, 32.86], [-8.3, 1.62, 32.53], [-11.78, 0.84, 32.3], [-4.55, 1.35, 31.84], [-1.41, 3.71, 31.82], [-6.72, 3.23, 31.3], [-10.09, 3.88, 31.07], [0.0, 2.36, 30.84], [-3.36, 2.71, 30.74], [-8.64, 0.65, 30.4], [-11.2, 3.14, 29.99], [-5.18, 4.64, 29.6], [-1.55, 1.08, 29.81], [-7.13, 1.98, 29.45], [-3.87, 3.47, 29.28], [-10.44, 1.99, 28.88], [-11.97, 4.31, 28.91], [-5.89, 1.18, 28.49], [-2.51, 4.23, 28.5], [-8.11, 3.66, 28.3], [-4.56, 2.3, 28.13], [-11.15, 0.75, 27.79], [-0.98, 2.87, 27.61], [-6.52, 0.55, 27.03], [-9.68, 0.13, 27.08], [-12.44, 1.17, 26.72], [-2.96, 1.15, 26.89], [-8.47, 1.78, 26.38]], "largest_force_eV_per_A": 0.021}, "notes_on_the_results": {"warnings": ["Ag₂GeO₃'s bare levels, and so the dipole, are those of its partly filled plane, and may be far from a real surface's. So may the line-up, where the crystals hardly bond."]}, "run_times": ["structure search with the learned potential PET-MAD and D3 (192 atoms): 596 s on 16 vCPUs (Intel Xeon).", "r²SCAN+rVV10 potentials and edges of a bulk crystal in our DFT code, 2 runs (6 to 24 atoms): 5 to 10 s each on 16 vCPUs (AMD EPYC).", "HSE06 band edges of a bulk crystal in our DFT code (6 atoms): 7 s on 16 vCPUs (AMD EPYC).", "HSE06 band edges of a bulk crystal in our DFT code (24 atoms): 21 s on 60 vCPUs (AMD EPYC).", "r²SCAN+rVV10 relaxation of a slab in our DFT code, 7 runs (96 to 192 atoms): 83 to 1,510 s each on 16 vCPUs (Intel Xeon).", "r²SCAN+rVV10 single point of a slab in our DFT code, 7 runs (96 to 192 atoms): 60 to 414 s each on 16 vCPUs (AMD EPYC, Intel Xeon)."]}